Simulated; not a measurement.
{"formula": "Ra2Ca2Sb2O", "space_group": "I4/mmm", "property": "effective masses", "method": {"name": "r²SCAN+rVV10 without spin–orbit coupling or phonons, as the bare bands' conductivity masses, averaged over each edge's carriers at 300 K", "program": "The DFT code and BoltzTraP2 26.3.1", "known_error": "In our tests against HSE06 with spin–orbit coupling, r²SCAN's mean masses were 8% off for the electrons of 12 semiconductors and 13% off for the holes of nine, which were mostly too light."}, "notes": ["A carrier's mass is the harmonic mean over directions.", "The distance to the next band is the least at one k-point, among the states within 0.1 eV of the edge.", "Spin–orbit coupling on its heavy atoms can change the masses markedly.", "Coordinates of k are in the reciprocal axes of the conventional cell.", "The remaining notes are on the crystal's structure and ground state.", "Nearly all the compounds of Ra from which the hull is built are copies of like elements' compounds, so a missing competing phase is likelier than usual.", "Without spin–orbit coupling, a narrow gap in r²SCAN+rVV10 of a compound of Sb, Te, Hg or Tl can be too wide as well as too narrow.", "With spin–orbit coupling a gap in r²SCAN+rVV10 is usually too narrow, so it needn't be nearer the real one than the gap without."], "structure": {"cell": {"a": 4.946, "c": 18.036}, "sites": [["Ra", "4e", 0, 0, 0.1659], ["Ca", "4c", 0, 0.5, 0], ["Sb", "4e", 0, 0, 0.3773], ["O", "2a", 0, 0, 0]], "relaxed_in": "r²SCAN+rVV10", "starting_structure": "a guess, made by putting other elements into another crystal's structure, with its cell estimated from like compounds, by learned potentials and a fit to DFT's volumes"}, "values": {"electron_mass_mₑ": 0.24, "electron_masses_by_direction_mₑ": {"in the ab plane": 0.17, "along c": 1.1}, "electron_density_of_states_mass_mₑ": 0.3, "effective_density_of_conduction_states_at_300_K_per_cm3": 4.1e+18, "conduction_bottom_at": "zone-boundary point k = (0, 0, 1)", "distance_to_the_next_conduction_band_eV": 0.93, "hole_mass_mₑ": 0.3, "hole_masses_by_direction_mₑ": {"in the ab plane": 0.21, "along c": 2.0}, "hole_density_of_states_mass_mₑ": 0.73, "effective_density_of_valence_states_at_300_K_per_cm3": 1.6e+19, "valence_top_at": "zone-boundary point k = (0, 0, 1)", "distance_to_the_next_valence_band_eV": 0.0}, "ground_state": {"method": "r²SCAN+rVV10", "program": "dft", "energy_above_hull_meV_per_atom": 0, "magnetic_order": "none"}, "notes_on_the_results": {"notes": ["Two bands meet at the valence top, to within 5 meV."]}, "run_times": {"this_property": ["r²SCAN+rVV10 single point with band energies, 3 runs (7 atoms, 100 k-points): from 21 s (bands at 1 k-point) to 36 s (bands at 55 k-points) on 4 vCPUs (Intel Xeon), summing to 86 s.", "r²SCAN+rVV10 single point with band energies, 4 runs (7 atoms, 100 k-points): from 13 s (bands at 93 k-points) to 22 s (bands at 320 k-points) on 16 vCPUs (Intel Xeon), summing to 73 s.", "BoltzTraP2, band interpolation and Boltzmann transport (7 atoms, 6 bands, 346 irreducible k-points): 9 s on 4 vCPUs (AMD EPYC).", "Together these used 26 vCPU-minutes."]}}